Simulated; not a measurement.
{"formula": "BaTi12Se16", "space_group": "P-1", "property": "magnetic ground state among collinear orders", "method": {"name": "r²SCAN", "program": "dft", "known_error": "On metals with no moment on V to Ni or in an f shell in our tests, it told rightly whether a magnet has a net moment or is an antiferromagnet in 4 of 7, gave moments to 7 of 18 that have no magnetic order, and made weak magnets' moments several times too large. Its competing phases and elements may have used any of our builds. Put on one zero, their energies agreed within 0.13 meV per atom in nine of ten, but about one magnetic run in fifty ended in another state."}, "notes": ["The moments are spins alone, and a site's is that within a sphere whose radius is about 0.4 of its atom's shortest bond.", "A label such as Ti1 counts that element's sites, in the structure's order.", "Without a U, r²SCAN can turn an insulating sulfide or selenide with moments into a metal, as r²SCAN did GaV₄S₈ in our tests, though most such metals had no gap in HSE06 either.", "r²SCAN can give a metal moments that are too large, or that the real one lacks, and can choose the wrong order."], "caution": "Some of these results are doubtful; see the notes after them.", "structure": {"cell": {"a": 7.262, "b": 9.893, "c": 10.498, "alpha": 117.83, "beta": 110.27, "gamma": 90}, "sites": [["Ba", "1a", 0, 0, 0], ["Ti", "2i", 0.1177, 0.3627, 0.4924], ["Ti", "2i", 0.1902, 0.4901, 0.1287], ["Ti", "2i", 0.1966, 0.1283, 0.6378], ["Ti", "2i", 0.3093, 0.8736, 0.3652], ["Ti", "2i", 0.3121, 0.5101, 0.871], ["Ti", "2i", 0.3753, 0.6401, 0.5087], ["Se", "2i", 0.0409, 0.668, 0.3321], ["Se", "2i", 0.0474, 0.0486, 0.3483], ["Se", "2i", 0.1506, 0.6997, 0.0484], ["Se", "2i", 0.2247, 0.651, 0.6998], ["Se", "2i", 0.2771, 0.3509, 0.3028], ["Se", "2i", 0.351, 0.3003, 0.9521], ["Se", "2i", 0.4525, 0.9524, 0.6547], ["Se", "2i", 0.4583, 0.3329, 0.6659]], "relaxed_in": "r²SCAN", "starting_structure": "a guess, made by putting other elements into another crystal's structure, and relaxing or resizing it with learned potentials"}, "values": {"magnetic_order": "antiferromagnetic", "kind_of_order_is_decided_in_this_method": false, "net_moment_μB_per_formula_unit": 0.0, "site_moments_μB": {"Ti1": [0.29, -0.29], "Ti2": [0.65, -0.65], "Ti3": [0.67, -0.67], "Ti4": [0.67, -0.67], "Ti5": [0.63, -0.63], "Ti6": [0.35, -0.35]}, "list_of_orders": [{"order": "spins opposed in none of the Ti1–Ti1 pairs at 3.14 Å, all of the Ti2–Ti2 pairs at 3.17 Å, none of the Ti4–Ti4 pairs at 3.17 Å, all of the Ti4–Ti6 pairs at 3.28 Å, none of the Ti2–Ti3 pairs at 4.87 Å and all of the Ti3–Ti6 pairs at 4.87 Å (0.4 to 0.7 μB on only 5/6 of the Ti)", "energy_meV_per_magnetic_atom": -14.2}, {"order": "spins opposed in none of the Ti1–Ti1 pairs at 3.14 Å, none of the Ti2–Ti2 pairs at 3.17 Å, all of the Ti4–Ti4 pairs at 3.17 Å, none of the Ti2–Ti5 pairs at 3.18 Å, all of the Ti3–Ti5 pairs at 3.28 Å, none of the Ti4–Ti6 pairs at 3.28 Å, all of the Ti2–Ti3 pairs at 4.87 Å, all of the Ti4–Ti5 pairs at 4.87 Å and none of the Ti3–Ti6 pairs at 4.87 Å", "energy_meV_per_magnetic_atom": -13.7}, {"order": "the ground state's order (spins opposed in all of the Ti1–Ti1 pairs at 3.14 Å, none of the Ti2–Ti2 pairs at 3.17 Å, none of the Ti4–Ti4 pairs at 3.17 Å, none of the Ti2–Ti5 pairs at 3.18 Å, all of the Ti3–Ti5 pairs at 3.28 Å, all of the Ti4–Ti6 pairs at 3.28 Å, all of the Ti2–Ti3 pairs at 4.87 Å, all of the Ti4–Ti5 pairs at 4.87 Å and all of the Ti3–Ti6 pairs at 4.87 Å)", "energy_meV_per_magnetic_atom": -13.4}, {"order": "spins opposed in none of the Ti1–Ti1 pairs at 3.14 Å, none of the Ti2–Ti2 pairs at 3.17 Å, none of the Ti4–Ti4 pairs at 3.17 Å, all of the Ti2–Ti5 pairs at 3.18 Å, all of the Ti3–Ti5 pairs at 3.28 Å, all of the Ti4–Ti6 pairs at 3.28 Å, none of the Ti2–Ti3 pairs at 4.87 Å, none of the Ti4–Ti5 pairs at 4.87 Å and none of the Ti3–Ti6 pairs at 4.87 Å", "energy_meV_per_magnetic_atom": 0}]}, "ground_state": {"method": "r²SCAN", "program": "dft", "energy_above_hull_meV_per_atom": 0}, "notes_on_the_results": {"notes": ["By their coarse meshes of k-points, the list's energies can be several meV off.", "The magnetic order is undecided, since the lowest states are too close to rank with confidence. One of them has a net moment of 1.1 μB per formula unit, and the values are for another. Spins are parallel out to 3.22 Å, and opposed in all of the Ti4–Ti6 pairs at 3.25 Å and in none of the Ti2–Ti6 pairs at 3.27 Å. That leaves out the Ti atoms with smaller moments.", "This is the lowest state found from 53 collinear starts. The list's distances and energies, per magnetic atom, are from rougher runs with fewer k-points, on the structure relaxed from parallel spins. With the two compared states relaxed and with the full k-points, this state lies 16.1 meV per magnetic atom below the state that parallel spins led to. The order that is lowest in the list has no final run to set against this one, so the pattern of the opposed spins is in doubt. Some spins of a parallel start turned over by themselves, so there is no relaxed parallel state to compare with. The list leaves out further states, from −9.8 up. The atoms that count as magnetic here are 5/6 of the Ti."]}}